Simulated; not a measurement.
{"property": "how strain changes a point defect's energies", "host": "zinc-blende InP", "formula": "InP", "defect": "Cd on a site of In", "symbol": "Cd_In", "method": "Plane-wave PAW DFT, in a supercell of 256 sites with one k-point away from Γ, Gaussian smearing of 0.01 eV and no symmetry, at 0 K and without vibrations, dispersion or spin–orbit coupling. Each charge starts from its own lowest site, structure and spin, which a search of many sites, rebonded shapes and random moves had found in r²SCAN and HSE06, without strain and with an older build. HSE06 relaxed the atoms to 0.005 eV/Å without strain, and to 0.01 at each strain of the series. DD-r²SCAN and r²SCAN each moved the atoms again, without strain. Each method has its own lattice and elastic constants, and its cutoff's middle is 390 eV in HSE06, 450 eV in DD-r²SCAN and 450 eV in r²SCAN. DD-r²SCAN is a dielectric-dependent global hybrid on r²SCAN, whose 10.3% of exact exchange is the inverse of r²SCAN's optical permittivity. Each relaxed cell was searched for lower electronic states. A strained one starts from the unstrained structure and magnetic order, so another form may come lower under strain. Dipoles come from the stress less the perfect supercell's, averaged over the defect's own symmetry. Charged formation energies have Kumagai and Oba's correction, with r²SCAN's static permittivity and its slope in the strain. Their dipoles take the band edge's own slope, in place of the program's estimated offset.", "known_error": "Against measurements, and as a share of their mean size, HSE06 missed the volumes of 12 dopants in Si, Ge, GaAs and diamond by 20% on average, the pressure shifts of 16 levels in Si, Ge, GaAs and InP by 19%, and the traceless dipoles of 6 defects in Si and diamond by 26%, with every clear sign right. Most of those levels' shifts are largely the band's own. No other host was checked, and so no oxide or nitride.", "definitions": "Strain and stress are positive in tension. The conventional cell's a lies along x and its b in the plane of x and y, and tensors are listed as xx, yy, zz, yz, xz and xy. The elastic dipole is minus the formation energy's slope in the strain, with the atoms' chemical potentials fixed. The relaxation volume is that energy's slope in the pressure, where 1 Å³ is 6.24 meV/GPa. It's the crystal's change of volume at a fixed number of sites. An atom's listed neighbours are only its nearest, and may leave out bonds that are over about a tenth longer. A charged defect's values depend on where its electrons go, and have the Fermi level tied to the valence band's top unless they name the conduction band. Where a strain splits either edge, dipoles and slopes take its mean, while the series takes the highest valence state and the lowest conduction one. Under biaxial strain the crystal is a film on the named plane with a free face, and under uniaxial stress a bar along the named direction with free sides, both by linear elasticity.", "notes": [], "host_crystal": {"space_group": "F-43m", "a_b_c_Å": {"HSE06": [5.902, 5.902, 5.902], "DD-r²SCAN": [5.892, 5.892, 5.892], "r²SCAN": [5.907, 5.907, 5.907]}, "volume_per_atom_Å3": {"HSE06": 25.7, "DD-r²SCAN": 25.57, "r²SCAN": 25.76}, "bulk_modulus_GPa": {"HSE06": 69, "DD-r²SCAN": 71, "r²SCAN": 68}, "elastic_constants_in_HSE06_GPa": {"C11": 100, "C12": 54, "C44": 47}, "band_gap_eV": {"HSE06": 1.36, "DD-r²SCAN": 1.53, "r²SCAN": 1.03}, "gap_under_pressure_meV_per_GPa": {"HSE06": 88.5, "DD-r²SCAN": 87.7, "r²SCAN": 85.5}, "dipole_to_add_per_unit_charge_for_the_conduction_band_in_HSE06_eV": [6.1, 6.1, 6.1, 0.0, 0.0, 0.0]}, "states": [{"charge": -1, "net_spin_μB": 0, "structure_in_HSE06": {"point_group_within_0.04_Å": "-43m", "in_words": "One Cd has 4 P at 2.56 Å, and lies on a site of In, which in the perfect crystal has 4 neighbours at a mean 2.56 Å.", "nearest_atoms_Å": ["Cd 0.00 0.00 0.00", "P -1.48 -1.48 -1.48", "P 1.48 1.48 -1.48", "P 1.48 -1.48 1.48", "P -1.48 1.48 1.48"]}, "Bader_charges_and_volumes_in_HSE06": "Cd +0.64 e and 21.8 Å³; the perfect host's In +0.99 e and 21.4 Å³; the perfect host's P -0.99 e and 30.0 Å³", "elastic_dipole_eV": {"HSE06": [-0.1, -0.1, -0.1, 0.0, 0.0, 0.0], "DD-r²SCAN": [-0.2, -0.2, -0.2, 0.0, 0.0, 0.0], "r²SCAN": [-0.4, -0.4, -0.4, 0.0, 0.0, 0.0]}, "relaxation_volume_Å3": {"HSE06": -0.2, "DD-r²SCAN": -0.5, "r²SCAN": -0.8}, "relaxation_volume_with_the_Fermi_level_at_the_conduction_band_Å3": {"HSE06": -14.4, "DD-r²SCAN": -14.5, "r²SCAN": -14.5}, "slopes_of_the_formation_energy": {"meV_per_%_of_biaxial_strain": {"(0 0 1)": {"HSE06": 1, "DD-r²SCAN": 2, "r²SCAN": 3}}, "meV_per_%_of_strain_under_uniaxial_stress": {"[1 1 0]": {"HSE06": 0, "DD-r²SCAN": 1, "r²SCAN": 2}}}}], "agreement_of_the_methods": "Each of the defect's volumes and slopes has 3 methods. Of the 2 that aren't close to zero, they agree on every sign, and their range is a median 38% of the largest size.", "series_in_HSE06": {"hydrostatic_pressure": {"volume_change_%": [-1.5, 0.0, 1.5], "pressure_GPa": [1.08, 0.0, -1.0], "band_gap_eV": [1.456, 1.364, 1.272], "charge_-1": {"change_in_formation_energy_meV": [-2, 0, 1], "mean_distance_from_Cd_to_its_4_nearest_P_Å": [2.548, 2.563, 2.578]}}, "biaxial_strain_on_(0 0 1)": {"strain_%": [-2.0, -1.0, 0.0, 1.0, 2.0], "stress_GPa": [-2.05, -0.99, 0.0, 0.94, 1.82], "volume_change_per_unit_strain": 0.93, "band_gap_eV": [1.398, 1.384, 1.364, 1.24, 1.119], "rise_of_the_valence_top_beyond_its_mean_slope_meV": [75, 36, 0, 66, 127], "what_spin–orbit_coupling_would_add_to_that_rise_meV": [-3, -2, 0, -21, -28], "charge_-1": {"change_in_formation_energy_meV": [-81, -38, 0, -66, -130], "mean_distance_from_Cd_to_its_4_nearest_P_Å": [2.545, 2.554, 2.563, 2.572, 2.582]}}, "uniaxial_stress_along_[1 1 0]": {"strain_%": [-1.0, 0.0, 1.0], "stress_GPa": [-0.97, 0.0, 0.94], "volume_change_per_unit_strain": 0.46, "band_gap_eV": [1.339, 1.364, 1.302], "rise_of_the_valence_top_beyond_its_mean_slope_meV": [51, 0, 32], "what_spin–orbit_coupling_would_add_to_that_rise_meV": [-18, 0, -8], "charge_-1": {"change_in_formation_energy_meV": [-52, 0, -32], "mean_distance_from_Cd_to_its_4_nearest_P_Å": [2.559, 2.563, 2.568]}}}, "run_times": ["HSE06 relaxation and search for lower states of the perfect supercell, in the DFT code (256 atoms): 72 s on one H200.", "HSE06 relaxation and search for lower states, in the DFT code (256 atoms): 69 s on one H100.", "HSE06 relaxations and searches for lower states under strain of the perfect supercell, in the DFT code, 3 runs (256 atoms): 112 to 225 s each on one H200.", "HSE06 relaxations and searches for lower states under strain, in the DFT code (256 atoms): 495 s on one H100.", "DD-r²SCAN relaxation and search for lower states of the perfect supercell, in the DFT code (256 atoms): 83 s on one H200.", "DD-r²SCAN relaxation and search for lower states, in the DFT code (256 atoms): 99 s on one H100.", "r²SCAN relaxation and search for lower states of the perfect supercell, in the DFT code (256 atoms): 167 s on 32 vCPUs (AMD EPYC).", "r²SCAN relaxation and search for lower states, in the DFT code (256 atoms): 321 s on 32 vCPUs (Intel Xeon 6975P-C)."]}